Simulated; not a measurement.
{"formula": "CsCuCm2S4", "space_group": "Cmcm", "property": "orbital make-up of the electronic states", "method": {"name": "r²SCAN+rVV10, with Löwdin's projections of the states", "program": "our DFT code", "known_error": "In our tests on 61 crystals, our DFT code and VASP agreed within 0.05 eV on a centre and 1 point on a share nine times in ten, but another choice of orbitals often changes a share by 10 to 60% of itself, and typically moves a centre by 0.1 eV, or by 0.3 for an early metal's d and 0.7 for a metal's p."}, "notes": ["Our DFT code projects the states on free atoms' orbitals, made orthogonal by Löwdin's method, and our own script averages over energy, so counts and shares are approximate.", "A shell's centre is the mean energy of the middle 80% of its filled states, over all its element's atoms, and its marks are the means around their 10% and 90% points. Its count includes its share of the bonds, so a formally empty shell has one too.", "Energies are from the valence-band top, and states are counted down to −12 eV, or −17 for Cs 5p, Cm 6d and S 3p. A shell may have gaps between its marks, so its centre is a mean and needn't be a level. Weight in a distant band can pull a mark far out, and the centre too.", "In reality the 5f states of Cm are much changed by spin–orbit coupling and by correlation, which are left out, so their figures are only a rough guide.", "The shares of the highest filled and the lowest empty state are means over any states that are degenerate with them. Those within 0.3 eV can differ, since a flatter band nearby can outweigh that state.", "The rest of the states lies in shells that aren't named, such as most elements' outer s, or in no orbital, as between the atoms. Most metals' empty p shells aren't projected on, so their neighbours' counts and shares take in part of that weight.", "The empty d shell of Cs isn't projected on, so the other atoms' shares take in part of that weight.", "The d shell of Cm is wide enough to take in part of the neighbours' states, so its weight in the filled states can be too high.", "These states are calculated without spin–orbit coupling, which would split Cs 5p.", "The remaining notes are on the crystal's structure and ground state.", "Nearly all the compounds of Cm from which the hull is built are copies of like elements' compounds, so a missing competing phase is likelier than usual.", "The gap in r²SCAN+rVV10 is typically 20 to 30% too narrow, by our tests.", "r²SCAN+rVV10 can choose the wrong magnetic order, or give one to a crystal that really has none."], "values": {"filled_shells": {"Cs 5p": {"electrons_per_atom": 6.0, "centre_eV": -8.06, "lower_mark_eV": -8.4, "upper_mark_eV": -7.0}, "Cu 3d": {"electrons_per_atom": 9.7, "centre_eV": -1.75, "lower_mark_eV": -3.5, "upper_mark_eV": -0.5}, "Cm 6d": {"electrons_per_atom": 1.9, "centre_eV": null, "lower_mark_eV": null, "upper_mark_eV": -1.5}, "Cm 5f": {"electrons_per_atom": 7.1, "centre_eV": -2.89, "lower_mark_eV": -3.4, "upper_mark_eV": -2.1}, "S 3p": {"electrons_per_atom": 4.8, "centre_eV": -2.84, "lower_mark_eV": -4.4, "upper_mark_eV": -0.9}}, "shares_within_0.3_eV_of_the_valence_band_top_percent": {"S 3p": 45, "Cu 3d": 43, "Cm 5f": 6, "Cm 6d": 3, "the rest": 4}, "shares_within_0.3_eV_of_the_conduction_band_bottom_percent": {"Cm 6d": 67, "Cm 5f": 13, "S 3p": 9, "Cu 3d": 1, "the rest": 10}, "shares_of_the_highest_filled_state_percent": {"S 3p": 49, "Cu 3d": 39, "Cm 5f": 5, "Cm 6d": 2, "the rest": 5}, "shares_of_the_lowest_empty_state_percent": {"Cm 6d": 70, "S 3p": 9, "Cm 5f": 5, "Cu 3d": 3, "the rest": 13}}, "structure": {"cell": {"a": 4.04, "b": 14.187, "c": 13.916}, "sites": [["Cs", "4c", 0, 0.1038, 0.25], ["Cu", "4c", 0, 0.831, 0.25], ["Cm", "8f", 0, 0.366, 0.0599], ["S", "4a", 0, 0, 0], ["S", "4c", 0, 0.4158, 0.25], ["S", "8f", 0, 0.2573, 0.6087]], "relaxed_in": "r²SCAN+rVV10", "starting_structure": "a guess, made by putting other elements into another crystal's structure, with its cell estimated from like compounds, by learned potentials and a fit to DFT's volumes"}, "ground_state": {"method": "r²SCAN+rVV10", "program": "our DFT code", "energy_above_hull_meV_per_atom": 0, "magnetic_order": "antiferromagnetic"}, "notes_on_the_results": {"notes": ["Part of Cm 6d lies far down, among the s bands, which pull its lower mark down to −12.6 eV, and can pull its centre too, which comes out at −4.38 eV, so neither is given as a value.", "The highest energy at which Cs 5p holds most of the states is −7.64 eV, and the next band begins 2.40 eV above that."]}, "run_times": {"this_property": ["Our DFT code, r²SCAN+rVV10 single point with density of states (16 atoms, 147 k-points, 784-point k-mesh for the density of states, spin-polarised): 7.2 min on 16 vCPUs (Intel Xeon)."]}}